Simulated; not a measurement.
{"material": "Cmcm Ta₃N₅(110) on Pmc2₁ InGaN₂(010) [wurtzite (10-10)]", "family": "junctions of semiconductors and insulators", "design": {"substrate": "InGaN2", "film": "Ta3N5", "fit": 1}, "method": "One abrupt interface between two stoichiometric slabs in vacuum, at 0 K, with the film strained to the substrate. Indices are on the axes of each space group's standard setting. Each crystal was relaxed beforehand in r²SCAN+rVV10 in VASP. The learned potential PET-MAD ranked its faces and endings, and with D3 chose the arrangement, and but for magnetic metals and some other magnets set the film's thinning and inner displacements and each slab's far face, which DFT holds as they are. r²SCAN+rVV10 in our DFT code (PAW, 480 eV, dipole correction) relaxed up to 6 Å on each side of the interface, and the same atoms of each slab alone, for up to three pairs of endings. The values are those of the pair with the highest work of separation less the cost of its two cuts, which is the potential's less what the bare slabs gain in DFT. Band edges are those of the unstrained bulk crystals in HSE06, plus any spin–orbit shift from r²SCAN in VASP, lined up by the atoms' potentials in each slab's middle, and followed to the interface along any field there.", "check_against_measurements": {"summary": "The valence offsets were compared with published measurements on 103 pairs, whatever face was measured, and the conduction offsets on 40, many of them derived from measured gaps. They were 0.91 and 0.93 eV off (root mean square). Half of the valence offsets were within 0.38 eV, but 19 missed by over 1 eV, and the worst by 3.9 eV. Sorted afterwards, those with a face that is said to be made neutral by a partly filled plane, or with a warning of a field, did no better than predicting no change, and those with a gap of over 6 eV were about 1.2 eV off. The work and the dipole are unchecked. About a fifth of the library was added after this comparison: most of its magnets, ordered alloys and semimetals, every crystal of over 24 atoms, and those with Pr, Nd or a noble gas.", "properties": {"valence offset": {"bar": "missed, with a mean error in a change of 0.92 eV, against a bar of 0.35 and 1.76 for predicting no change", "least_change_taken_as_resolved": "0.95 eV"}, "conduction offset": {"bar": "missed, with a mean error in a change of 0.70 eV, against a bar of 0.35 and 1.42 for predicting no change", "least_change_taken_as_resolved": "0.95 eV"}}}, "known_limit": "Our DFT code often warns that a k-mesh, which is shifted off Γ, lacks the crystal's symmetry. For 107 bulk crystals with that warning, the HSE06 gaps were within 0.1 eV of VASP's. Its effect on the slabs is untested.", "warnings": ["Under this face, InGaN₂'s ordered cell has planes with unlike shares of In and Ga, where a random alloy's are alike. So its bare levels and the values belong to this ordering and ending, and needn't be the alloy's.", "InGaN₂ is a small ordered cell, which stands for a crystal whose mixed atoms are usually disordered. Its gap and band edges may differ from a random one's by a few tenths of an eV.", "Nothing tests how far the two crystals would react in time, or whether this interface could be grown. Other faces, endings or oxygen contents can give very different values."], "substrate": {"formula": "InGaN2", "space_group": "Pmc2_1", "lattice_lengths_A": [3.341, 5.848, 5.45], "face": "(010)", "cells_in_the_ending": 1, "outer_planes_before_relaxing": "InN, GaN at 1.0 Å, GaN at 2.8 Å", "on_the_relaxed_bare_face": "each element's outermost atom lies at a depth of 0.0 Å for N, 0.2 Å for In and 0.8 Å for Ga", "hse06_gap_eV": 1.59, "r2scan_rvv10_gap_without_spin_orbit_coupling_eV": 0.82, "spin_orbit_coupling_included": true, "bare_ionisation_energy_eV": 5.82, "bare_electron_affinity_eV": 4.23}, "film": {"formula": "Ta3N5", "space_group": "Cmcm", "lattice_lengths_A": [3.874, 10.24, 10.272], "face": "(110)", "cells_in_the_ending": 1, "outer_planes_before_relaxing": "N₃, Ta₃ at 0.6 Å, N₂ at 0.9 Å, N₂ at 1.3 Å", "on_the_relaxed_bare_face": "each element's outermost atom lies at a depth of 0.0 Å for N and 0.5 Å for Ta", "note": "The lattice lengths are the unstrained crystal's, and the bare levels the strained film's.", "hse06_gap_eV": 2.24, "r2scan_rvv10_gap_without_spin_orbit_coupling_eV": 1.58, "spin_orbit_coupling_included": true, "bare_ionisation_energy_eV": 6.23, "bare_electron_affinity_eV": 4.0}, "fit": "1 cell of Ta₃N₅(110) on 3 of InGaN₂(010), with [1-10] along [001], in 54.6 Å² and 208 atoms; the film is strained by −0.4% and −2.4% in the plane and +1.4% along its normal", "values": {"valence_offset_eV": 0.35, "conduction_offset_eV": 0.99, "work_of_separation_J_per_m2": 2.52, "shortest_distance_across_A": 2.12, "interface_dipole_eV": 0.76, "alignment": "staggered (type II), with the lower conduction edge in InGaN₂ and the higher valence edge in Ta₃N₅"}, "standard_errors": {}, "definitions": {"valence_offset_eV": "The film's valence edge less the substrate's.", "conduction_offset_eV": "The film's conduction edge less the substrate's.", "work_of_separation_J_per_m2": "The energy to part the interface into two relaxed slabs, with the film still strained.", "shortest_distance_across_A": "The shortest distance between an atom of the substrate and one of the film.", "interface_dipole_eV": "How far joining raises the film's levels against the substrate's, from where a common vacuum level puts them."}, "search": ["the learned potential PET-MAD, with D3's dispersion, relaxed 32 placings of 2 pairs of endings, and has a work of separation of 2.48 J/m² for this one", "InGaN₂ ends, before relaxing and in one cell of its face, in InN, GaN at 1.0 Å, GaN at 2.8 Å", "Ta₃N₅ ends, before relaxing and in one cell of its face, in N₃, Ta₃ at 0.6 Å, N₂ at 0.9 Å, N₂ at 1.3 Å", "InGaN₂'s indices are on its ordered cell's axes, and its (010) is the (10-10) face of its parent wurtzite"], "other_endings": ["in the same DFT with InGaN₂ ending in GaN, InN at 1.0 Å, which ranks 0.47 J/m² behind: valence offset +0.78 eV, conduction offset +1.43 eV, dipole +0.45 eV and work of separation 2.10 J/m², with a bare ionisation energy of 6.57 eV for InGaN₂ and N–Ga nearest across (its joined cell's furthest atom, of Ga, moved 0.36 Å)"], "bonding": "shortest distance across 2.12 Å (Ta–N, the film's atom first); contacts within 1.17 times their covalent radii and 0.7 Å of both atoms' shortest: Ta–N 5.5 per nm² at 2.12–2.13 Å, N–In 3.7 per nm² at 2.23 Å", "structure": {"cell_A": [[0.0, 5.45, 0.0], [-10.023, 0.0, 0.0], [0.0, 0.0, 60.48]], "symbols": "In N Ga N N Ga N In In N Ga N N Ga N In In N Ga N N Ga N In In N Ga N N Ga N In In N Ga N N Ga N In In N Ga N N Ga N In In N Ga N N Ga N In In N Ga N N Ga N In In N Ga N N Ga N In In N Ga N N Ga N In In N Ga N N Ga N In In N Ga N N Ga N In N N N Ta Ta Ta N N N N Ta Ta Ta N N N N N N Ta Ta Ta N N N N Ta Ta Ta N N N N N N Ta Ta Ta N N N N Ta Ta Ta N N N N N N Ta Ta Ta N N N N Ta Ta Ta N N N N N N Ta Ta Ta N N N N Ta Ta Ta N N N N N N Ta Ta Ta N N N N Ta Ta Ta N N N N N N Ta Ta Ta N N N N Ta Ta Ta N N N", "substrate_atoms": 96, "positions_from_the_learned_potential_A": [[-6.68, 5.25, 6.9], [-6.68, 3.22, 6.67], [-5.01, 2.71, 7.51], [-5.01, 0.78, 7.71], [-5.01, 3.5, 9.36], [-5.01, 5.43, 9.53], [-6.68, 0.57, 10.39], [-6.68, 2.74, 10.43], [-6.68, 5.45, 12.47], [-6.68, 3.28, 12.53], [-5.01, 2.72, 13.44], [-5.01, 0.77, 13.54], [-5.01, 3.5, 15.22], [-5.01, 5.44, 15.32], [-6.68, 0.55, 16.23], [-6.68, 2.72, 16.29], [-6.68, 5.45, 18.32], [-6.68, 3.28, 18.38], [-5.01, 2.72, 19.29], [-5.01, 0.77, 19.39], [-5.01, 3.5, 21.07], [-5.01, 5.44, 21.17], [-6.68, 0.55, 22.08], [-6.68, 2.72, 22.14], [-6.7, 0.0, 24.16], [-6.72, 3.28, 24.23], [-5.03, 2.74, 25.06], [-5.02, 0.8, 25.22], [-5.04, 3.56, 26.81], [-5.0, 0.03, 26.99], [-6.65, 0.46, 27.98], [-6.61, 2.69, 27.96], [-3.34, 5.25, 6.9], [-3.34, 3.22, 6.67], [-1.67, 2.71, 7.51], [-1.67, 0.78, 7.71], [-1.67, 3.5, 9.36], [-1.67, 5.43, 9.53], [-3.34, 0.57, 10.39], [-3.34, 2.74, 10.43], [-3.34, 5.45, 12.47], [-3.34, 3.28, 12.53], [-1.67, 2.72, 13.44], [-1.67, 0.77, 13.54], [-1.67, 3.5, 15.22], [-1.67, 5.44, 15.32], [-3.34, 0.55, 16.23], [-3.34, 2.72, 16.29], [-3.34, 5.45, 18.32], [-3.34, 3.28, 18.38], [-1.67, 2.72, 19.29], [-1.67, 0.77, 19.39], [-1.67, 3.5, 21.07], [-1.67, 5.44, 21.17], [-3.34, 0.55, 22.08], [-3.34, 2.72, 22.14], [-3.34, 0.02, 24.15], [-3.34, 3.3, 24.21], [-1.66, 2.73, 25.06], [-1.66, 0.8, 25.22], [-1.64, 3.56, 26.81], [-1.67, 0.03, 27.0], [-3.34, 0.61, 27.88], [-3.34, 2.82, 27.77], [-0.0, 5.25, 6.9], [-10.02, 3.22, 6.67], [-8.35, 2.71, 7.51], [-8.35, 0.78, 7.71], [-8.35, 3.5, 9.36], [-8.35, 5.43, 9.53], [-10.02, 0.57, 10.39], [-10.02, 2.74, 10.43], [0.0, 5.45, 12.47], [0.0, 3.28, 12.53], [-8.35, 2.72, 13.44], [-8.35, 0.77, 13.54], [-8.35, 3.5, 15.22], [-8.35, 5.44, 15.32], [0.0, 0.55, 16.23], [0.0, 2.72, 16.29], [0.0, 5.45, 18.32], [0.0, 3.28, 18.38], [-8.35, 2.72, 19.29], [-8.35, 0.77, 19.39], [-8.35, 3.5, 21.07], [-8.35, 5.44, 21.17], [0.0, 0.55, 22.08], [0.0, 2.72, 22.14], [-10.01, 0.0, 24.17], [-9.99, 3.28, 24.23], [-8.35, 2.7, 25.17], [-8.35, 0.75, 25.31], [-8.35, 3.45, 27.0], [-8.35, 5.41, 27.1], [-0.03, 0.45, 27.98], [-0.07, 2.69, 27.96], [-6.59, 4.65, 53.81], [-0.12, 4.64, 53.8], [-3.35, 5.36, 53.51], [-8.37, 0.05, 53.28], [-1.48, 0.57, 53.07], [-5.23, 0.57, 53.06], [-7.1, 1.62, 52.95], [-9.64, 1.64, 53.06], [-4.66, 2.5, 52.6], [-2.04, 2.47, 52.52], [-0.22, 3.25, 52.31], [-6.47, 3.26, 52.29], [-3.35, 3.84, 52.0], [-8.36, 4.36, 51.75], [-5.13, 5.04, 51.48], [-1.57, 5.04, 51.48], [-6.58, 3.08, 50.17], [-0.1, 3.07, 50.17], [-3.35, 3.73, 49.91], [-8.36, 4.12, 49.72], [-1.44, 4.75, 49.48], [-5.24, 4.75, 49.48], [-7.06, 0.12, 49.11], [-9.65, 0.13, 49.13], [-4.64, 1.03, 48.85], [-2.04, 1.01, 48.81], [-0.22, 1.85, 48.51], [-6.47, 1.85, 48.52], [-3.35, 2.48, 48.28], [-8.36, 2.87, 48.13], [-5.12, 3.55, 47.87], [-1.57, 3.55, 47.88], [-6.58, 1.7, 46.48], [-0.1, 1.69, 46.48], [-3.35, 2.37, 46.23], [-8.35, 2.77, 46.08], [-1.46, 3.4, 45.84], [-5.23, 3.4, 45.84], [-7.06, 4.22, 45.51], [-9.66, 4.23, 45.55], [-4.64, 5.12, 45.18], [-2.04, 5.1, 45.13], [-0.22, 0.48, 44.84], [-6.47, 0.49, 44.84], [-3.35, 1.11, 44.61], [-8.36, 1.51, 44.46], [-5.12, 2.19, 44.2], [-1.57, 2.18, 44.21], [-6.58, 0.34, 42.81], [-0.1, 0.33, 42.81], [-3.35, 1.01, 42.55], [-8.35, 1.41, 42.4], [-1.46, 2.04, 42.17], [-5.23, 2.03, 42.17], [-7.06, 2.85, 41.83], [-9.66, 2.87, 41.87], [-4.64, 3.75, 41.5], [-2.04, 3.73, 41.46], [-0.22, 4.57, 41.17], [-6.47, 4.57, 41.17], [-3.35, 5.2, 40.94], [-8.36, 0.14, 40.78], [-5.12, 0.82, 40.53], [-1.57, 0.82, 40.53], [-6.58, 4.42, 39.13], [-0.1, 4.41, 39.13], [-3.35, 5.09, 38.88], [-8.35, 0.04, 38.73], [-1.46, 0.67, 38.5], [-5.23, 0.67, 38.49], [-7.06, 1.49, 38.16], [-9.66, 1.5, 38.2], [-4.64, 2.39, 37.83], [-2.04, 2.37, 37.78], [-0.22, 3.2, 37.49], [-6.47, 3.21, 37.5], [-3.35, 3.83, 37.26], [-8.36, 4.23, 37.11], [-5.12, 4.91, 36.85], [-1.57, 4.9, 36.86], [-6.58, 3.06, 35.46], [-0.1, 3.05, 35.46], [-3.35, 3.73, 35.2], [-8.35, 4.13, 35.05], [-1.46, 4.76, 34.82], [-5.23, 4.75, 34.82], [-7.06, 0.12, 34.48], [-9.66, 0.13, 34.51], [-4.65, 1.03, 34.18], [-2.04, 1.02, 34.16], [-0.22, 1.84, 33.82], [-6.47, 1.84, 33.81], [-3.34, 2.46, 33.6], [-8.35, 2.86, 33.45], [-5.12, 3.54, 33.2], [-1.56, 3.54, 33.2], [-6.55, 1.69, 31.78], [-0.13, 1.69, 31.79], [-3.34, 2.35, 31.56], [-8.35, 2.74, 31.36], [-1.45, 3.35, 31.17], [-5.22, 3.35, 31.16], [-7.05, 4.15, 30.65], [-9.65, 4.17, 30.69], [-4.67, 5.09, 30.51], [-2.01, 5.08, 30.48], [-0.18, 0.49, 30.09], [-6.5, 0.49, 30.08], [-3.34, 0.99, 29.96], [-8.35, 1.45, 29.88], [-5.06, 2.19, 29.52], [-1.62, 2.19, 29.53]], "relaxed_positions_A": [[-6.68, 5.25, 6.9], [-6.68, 3.22, 6.67], [-5.01, 2.71, 7.51], [-5.01, 0.78, 7.71], [-5.01, 3.5, 9.36], [-5.01, 5.43, 9.53], [-6.68, 0.57, 10.39], [-6.68, 2.74, 10.43], [-6.68, 5.45, 12.47], [-6.68, 3.28, 12.53], [-5.01, 2.72, 13.44], [-5.01, 0.77, 13.54], [-5.01, 3.5, 15.22], [-5.01, 5.44, 15.32], [-6.68, 0.55, 16.23], [-6.68, 2.72, 16.29], [-6.68, 5.45, 18.32], [-6.68, 3.28, 18.38], [-5.01, 2.72, 19.29], [-5.01, 0.77, 19.39], [-5.01, 3.5, 21.07], [-5.01, 5.44, 21.17], [-6.68, 0.55, 22.08], [-6.68, 2.72, 22.14], [-6.7, 0.0, 24.18], [-6.72, 3.28, 24.23], [-5.03, 2.74, 25.07], [-5.02, 0.81, 25.22], [-5.04, 3.56, 26.8], [-5.01, 0.03, 27.01], [-6.65, 0.46, 27.99], [-6.61, 2.7, 27.98], [-3.34, 5.25, 6.9], [-3.34, 3.22, 6.67], [-1.67, 2.71, 7.51], [-1.67, 0.78, 7.71], [-1.67, 3.5, 9.36], [-1.67, 5.43, 9.53], [-3.34, 0.57, 10.39], [-3.34, 2.74, 10.43], [-3.34, 5.45, 12.47], [-3.34, 3.28, 12.53], [-1.67, 2.72, 13.44], [-1.67, 0.77, 13.54], [-1.67, 3.5, 15.22], [-1.67, 5.44, 15.32], [-3.34, 0.55, 16.23], [-3.34, 2.72, 16.29], [-3.34, 5.45, 18.32], [-3.34, 3.28, 18.38], [-1.67, 2.72, 19.29], [-1.67, 0.77, 19.39], [-1.67, 3.5, 21.07], [-1.67, 5.44, 21.17], [-3.34, 0.55, 22.08], [-3.34, 2.72, 22.14], [-3.34, 0.02, 24.17], [-3.34, 3.3, 24.2], [-1.66, 2.74, 25.07], [-1.66, 0.81, 25.22], [-1.65, 3.56, 26.8], [-1.68, 0.03, 27.01], [-3.34, 0.6, 27.9], [-3.34, 2.82, 27.79], [-0.0, 5.25, 6.9], [-10.02, 3.22, 6.67], [-8.35, 2.71, 7.51], [-8.35, 0.78, 7.71], [-8.35, 3.5, 9.36], [-8.35, 5.43, 9.53], [-10.02, 0.57, 10.39], [-10.02, 2.74, 10.43], [0.0, 5.45, 12.47], [0.0, 3.28, 12.53], [-8.35, 2.72, 13.44], [-8.35, 0.77, 13.54], [-8.35, 3.5, 15.22], [-8.35, 5.44, 15.32], [0.0, 0.55, 16.23], [0.0, 2.72, 16.29], [0.0, 5.45, 18.32], [0.0, 3.28, 18.38], [-8.35, 2.72, 19.29], [-8.35, 0.77, 19.39], [-8.35, 3.5, 21.07], [-8.35, 5.44, 21.17], [0.0, 0.55, 22.08], [0.0, 2.72, 22.14], [-10.0, 0.0, 24.18], [-9.99, 3.28, 24.23], [-8.35, 2.7, 25.19], [-8.35, 0.75, 25.32], [-8.35, 3.45, 27.02], [-8.35, 5.41, 27.13], [-0.04, 0.46, 27.99], [-0.08, 2.7, 27.98], [-6.59, 4.63, 53.83], [-0.11, 4.62, 53.81], [-3.35, 5.34, 53.53], [-8.36, 0.03, 53.3], [-1.47, 0.54, 53.08], [-5.23, 0.55, 53.08], [-7.1, 1.6, 52.96], [-9.64, 1.62, 53.08], [-4.66, 2.48, 52.62], [-2.03, 2.45, 52.54], [-0.22, 3.23, 52.32], [-6.47, 3.24, 52.31], [-3.35, 3.82, 52.01], [-8.36, 4.34, 51.77], [-5.12, 5.02, 51.49], [-1.57, 5.02, 51.49], [-6.58, 3.06, 50.19], [-0.1, 3.05, 50.19], [-3.35, 3.71, 49.93], [-8.36, 4.1, 49.74], [-1.44, 4.73, 49.49], [-5.24, 4.73, 49.49], [-7.05, 0.1, 49.13], [-9.65, 0.11, 49.15], [-4.64, 1.01, 48.87], [-2.04, 0.99, 48.82], [-0.22, 1.83, 48.53], [-6.47, 1.83, 48.53], [-3.35, 2.46, 48.3], [-8.36, 2.85, 48.15], [-5.12, 3.53, 47.89], [-1.57, 3.53, 47.89], [-6.58, 1.68, 46.5], [-0.1, 1.67, 46.5], [-3.34, 2.35, 46.24], [-8.35, 2.75, 46.09], [-1.45, 3.38, 45.86], [-5.23, 3.38, 45.86], [-7.05, 4.2, 45.52], [-9.66, 4.21, 45.56], [-4.64, 5.1, 45.19], [-2.04, 5.08, 45.15], [-0.22, 0.46, 44.85], [-6.47, 0.47, 44.86], [-3.35, 1.09, 44.63], [-8.36, 1.49, 44.47], [-5.12, 2.16, 44.22], [-1.57, 2.16, 44.22], [-6.58, 0.32, 42.82], [-0.1, 0.31, 42.82], [-3.34, 0.99, 42.57], [-8.35, 1.39, 42.42], [-1.45, 2.01, 42.19], [-5.23, 2.01, 42.18], [-7.05, 2.83, 41.85], [-9.66, 2.85, 41.89], [-4.64, 3.73, 41.52], [-2.04, 3.71, 41.47], [-0.22, 4.55, 41.18], [-6.47, 4.55, 41.19], [-3.35, 5.18, 40.95], [-8.36, 0.12, 40.8], [-5.12, 0.8, 40.54], [-1.57, 0.8, 40.55], [-6.58, 4.4, 39.15], [-0.1, 4.39, 39.15], [-3.34, 5.07, 38.89], [-8.35, 0.02, 38.74], [-1.45, 0.65, 38.51], [-5.23, 0.65, 38.51], [-7.05, 1.47, 38.17], [-9.66, 1.48, 38.21], [-4.64, 2.37, 37.84], [-2.04, 2.35, 37.8], [-0.22, 3.18, 37.51], [-6.47, 3.19, 37.51], [-3.35, 3.81, 37.28], [-8.36, 4.21, 37.13], [-5.12, 4.89, 36.87], [-1.57, 4.88, 36.87], [-6.58, 3.04, 35.48], [-0.1, 3.03, 35.47], [-3.34, 3.71, 35.22], [-8.35, 4.11, 35.07], [-1.45, 4.74, 34.84], [-5.23, 4.73, 34.83], [-7.05, 0.11, 34.5], [-9.66, 0.1, 34.5], [-4.64, 1.0, 34.16], [-2.04, 1.0, 34.16], [-0.22, 1.83, 33.83], [-6.46, 1.83, 33.83], [-3.34, 2.44, 33.61], [-8.35, 2.83, 33.46], [-5.13, 3.52, 33.21], [-1.56, 3.52, 33.21], [-6.55, 1.69, 31.78], [-0.13, 1.69, 31.78], [-3.34, 2.36, 31.57], [-8.35, 2.74, 31.38], [-1.45, 3.37, 31.19], [-5.23, 3.37, 31.18], [-7.06, 4.16, 30.66], [-9.65, 4.17, 30.67], [-4.68, 5.12, 30.54], [-2.0, 5.12, 30.54], [-0.17, 0.49, 30.11], [-6.51, 0.49, 30.11], [-3.34, 1.0, 29.99], [-8.35, 1.47, 29.88], [-5.05, 2.23, 29.51], [-1.62, 2.23, 29.52]], "largest_force_eV_per_A": 0.016}, "run_times": ["structure search with the learned potential PET-MAD and D3 (208 atoms): 566 s on 16 vCPUs (AMD EPYC).", "r²SCAN+rVV10 potentials and edges of a bulk crystal in our DFT code, 2 runs (8 to 16 atoms): 4 to 6 s each on 16 vCPUs (AMD EPYC).", "HSE06 band edges of a bulk crystal in our DFT code, 2 runs (8 to 16 atoms): 13 to 22 s each on 16 vCPUs (AMD EPYC).", "r²SCAN+rVV10 relaxation of a slab in our DFT code, 5 runs (96 to 208 atoms): 143 to 944 s each on 16 vCPUs (Intel Xeon).", "r²SCAN+rVV10 single point of a slab in our DFT code, 5 runs (96 to 208 atoms): 47 to 395 s each on 16 vCPUs (Intel Xeon)."]}